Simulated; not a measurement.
{"formula": "Sb2O2Se", "space_group": "I4/mmm", "property": "lattice thermal conductivity", "of": {"temperature_K": 300}, "method": {"name": "harmonic phonons by finite displacements in r²SCAN", "program": "Our DFT code for the forces and phonopy 4.13 for the interpolation, with our own scripts for the force constants and sums", "known_error": "In our tests of r²SCAN, 11 of 136 crystals with a measured structure had an imaginary mode, and in 7 crystals whose lowest mode was at 20i to 73i cm⁻¹, VASP's lay within 9 cm⁻¹ of it."}, "notes": ["The values leave out spin–orbit coupling."], "caution": "Some of these results are doubtful; see the notes after them.", "structure": {"cell": {"a": 3.783, "c": 11.847}, "sites": [["Sb", "4e", 0, 0, 0.3529], ["O", "4d", 0, 0.5, 0.25], ["Se", "2a", 0, 0, 0]], "relaxed_in": "r²SCAN", "starting_structure": "a guess, made by putting other elements into another crystal's structure, and relaxing or resizing it with learned potentials"}, "values": {"conductivity_W_per_m_K": null}, "ground_state": {"method": "r²SCAN", "program": "our DFT code", "energy_above_hull_meV_per_atom": 160, "magnetic_order": "none"}, "notes_on_the_results": {"notes": ["No conductivity was calculated, since the Boltzmann equation needs every phonon to be real.", "With so small a gap the electrons are smeared by 0.15 eV, as a metal's are, which can put some of them across it.", "There are imaginary modes at 4 of the 4 wavevectors that were calculated. The lowest calculated mode is 110i cm⁻¹ at Γ. It has 52% of its kinetic energy on Se, 31% on Sb and 17% on O, and moves the atoms mostly perpendicular to c. Se moves furthest. So the crystal would distort at 0 K, unless zero-point motion prevents it. Heat can make such a structure stable, which harmonic phonons can't show.", "The remaining notes are on the crystal's structure and ground state.", "In r²SCAN, a gap as narrow as this crystal's is often half the real one, or less."]}, "run_times": {"this_property": ["Our DFT code, r²SCAN single point (5 atoms, 1,176 k-points): 17 s on 4 vCPUs (Intel Xeon).", "Our DFT code, r²SCAN single point, 17 runs: from 8 s (5 atoms, 1,176 k-points) to 39 s (10 atoms, 588 k-points) on 16 vCPUs, summing to 5.8 min.", "phonopy, phonon spectrum and thermal properties from given force constants (5 atoms): 2 s on 4 vCPUs (Intel Xeon).", "phonopy, phonon density of states from given force constants (5 atoms): 1 s on 4 vCPUs (Intel Xeon).", "Together these used 93 vCPU-minutes."]}}